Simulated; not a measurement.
{"formula": "FrRu2O8", "space_group": "R-3m", "property": "a calculation that gave no result", "of": {"calculation": "magnetocrystalline anisotropy", "settings": {"functional": "r2SCAN", "self-consistent": false}}, "method": {"name": "magnetocrystalline anisotropy, for the crystal as relaxed in r²SCAN", "program": "dft"}, "notes": ["The remaining notes are on the crystal's structure and ground state.", "Nearly all the compounds of Fr from which the hull is built are copies of like elements' compounds, so a missing competing phase is likelier than usual.", "Without a U, r²SCAN can turn an insulating oxide or halide with moments into a metal.", "r²SCAN can give a metal moments that are too large, or that the real one lacks, and can choose the wrong order."], "structure": {"cell": {"a": 5.885, "c": 21.353}, "sites": [["Fr", "3a", 0, 0, 0], ["Ru", "6c", 0, 0, 0.2295], ["O", "6c", 0, 0, 0.1495], ["O", "18h", 0.1564, 0.8436, 0.2574]], "relaxed_in": "r²SCAN", "starting_structure": "a guess, made by putting other elements into another crystal's structure, with its cell estimated from like compounds, by learned potentials and a fit to DFT's volumes"}, "ground_state": {"method": "r²SCAN", "program": "dft", "energy_above_hull_meV_per_atom": 25, "magnetic_order": "ferromagnetic"}, "notes_on_the_results": {"notes": ["The anisotropy is not settled, since the spins' response to spin–orbit coupling could not be solved.", "The remaining notes are on the crystal's structure and ground state.", "The crystal's relaxation began in space group C2/m with 11 atoms in the primitive cell, and ended within 0.03 Å of the higher symmetry of space group R-3m.", "The ground state's Fermi level lies about 0.2 eV above a gap of about 2.6 eV, with 1 electron between them for every 11 atoms."]}, "run_times": {"this_calculation": ["r²SCAN single point with force-theorem magnetic anisotropy, stopped by an error (11 atoms, 196 k-points, spin-polarised): 87 s on 16 vCPUs (Intel Xeon)."]}}